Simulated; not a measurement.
{"series": "Pairs of C on a site of O with a defect on a site of Hf in monoclinic HfO2, at the charge -1", "what_changes": "the partner", "about": "These values are gathered from the members' own records, and the series may have further members that aren't given here. A pair of members is compared in the methods that have both. The methods disagree on it if two put it in opposite orders, each by more than any stated margin, and it's otherwise too close to tell if one is within that margin. Signs are counted likewise. A percentage is null where the mean size is within the margin. Agreement between methods doesn't show that they're right.", "quantities": [{"quantity": "the relaxation volume with the Fermi level tied to the valence band's edge, in Å³", "methods_and_checks": ["Plane-wave PAW DFT, from supercells' stresses, with each method on its own lattice. Against measurements, and as a share of their mean size, HSE06 missed the volumes of 12 dopants in Si, Ge, GaAs and diamond by 20% on average, the pressure shifts of 16 levels in Si, Ge, GaAs and InP by 19%, and the traceless dipoles of 6 defects in Si and diamond by 26%, with every clear sign right. Most of those levels' shifts are largely the band's own. No other host was checked, and so no oxide or nitride."], "members": [{"member": "Ca on a site of Hf", "HSE06": 10.5, "DD-r²SCAN": 11.8, "r²SCAN": 11.7}, {"member": "La on a site of Hf", "HSE06": 17.5, "DD-r²SCAN": 17.8, "r²SCAN": 17.7}, {"member": "Nb on a site of Hf", "HSE06": 1.8, "DD-r²SCAN": 3.5, "r²SCAN": 3.4}, {"member": "Sr on a site of Hf", "HSE06": 16.5, "DD-r²SCAN": 17.8, "r²SCAN": 17.8}, {"member": "Ta on a site of Hf", "HSE06": 1.9, "DD-r²SCAN": 3.6, "r²SCAN": 3.3}, {"member": "W on a site of Hf", "HSE06": 2.8, "DD-r²SCAN": 4.7, "r²SCAN": 4.3}], "agreement": {"margin": 0.7, "all methods": {"on_each_member's_sign": {"agree": 6, "disagree": 0}, "on_each_pair's_order": {"agree": 13, "disagree": 0, "too_close_to_tell": 2}}, "DD-r²SCAN against HSE06": {"on_each_member's_sign": {"agree": 6, "disagree": 0}, "on_each_pair's_order": {"agree": 13, "disagree": 0, "too_close_to_tell": 2}, "mean_difference": 1.37, "mean_absolute_difference_as_percent_of_the_mean_size": 16.1, "mean_absolute_difference_in_changes_between_members_as_percent_of_their_mean_size": 7.4}, "r²SCAN against HSE06": {"on_each_member's_sign": {"agree": 6, "disagree": 0}, "on_each_pair's_order": {"agree": 13, "disagree": 0, "too_close_to_tell": 2}, "mean_difference": 1.2, "mean_absolute_difference_as_percent_of_the_mean_size": 14.1, "mean_absolute_difference_in_changes_between_members_as_percent_of_their_mean_size": 6.2}}}]}